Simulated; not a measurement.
{"title": "Ordered monolayers of R–SH (R = 1H,1H,2H,2H-perfluorodecyl) on bare RuO₂(110)", "method": "Plane-wave PAW DFT in VASP 6.6.1, at 0 K with no vibrations. rev-vdW-DF2 relaxed the structures, and r²SCAN+rVV10, optB88-vdW and BEEF-vdW are single points on those. The three vdW-DFs use VASP's recommended PAW datasets at 500 eV, and r²SCAN+rVV10 harder ones at 600 eV. The single points have real-space projectors, a dipole correction and on a metal a finer mesh of k-points than the relaxations. Smearing is Gaussian, of 0.15 eV on a metal and otherwise 0.03, and energies are extrapolated to none. At each density, rigid molecules with extended chains were packed from random starts, the learned potential PET-MAD-S with D3 relaxed and varied the best of those, and DFT relaxed the lowest few. The free molecule is the lowest of up to four conformers, with its chain extended. A second search on the potential began from the lowest arrangements of the heads and their protons that it had found with ethyl tails.", "known_errors": "This kind of calculation missed our marks against measured monolayers, each of which was compared at its measured density, or else at the one with the lowest energy per molecule. For 33 layers the change of work function was off by 0.5 to 0.6 eV (69 to 87%, by the functional), mostly too negative, which is about as poor as guessing one value. Only 8 of those were measured from a clean face, and there rev-vdW-DF2 was off by 0.4 eV (56%). The tilts of 22 were off by 23° (109%), mostly too large. The thicknesses of 13 were off by 18%, and the densities of 18 by 19%, both mostly too small. The energies are unchecked. A second, harder search of 55 random layers found a packing over 0.1 eV lower for 3 of them, by up to 0.3 eV (16%). It moved their changes of work function, which depend strongly on the packing, by about 0.14 eV (12%) on average, and by up to 1.6 eV. Finer k-points moved 16 layers' energies by at most 0.02 eV (0.3% on average). The layer is a perfect crystal with at most three molecules in its cell, on a flat face. So small a cell can space the heads unevenly, which overstates a layer's crowding. A real layer has disordered chains, domains and pinholes, and may rebuild the face, as thiolates do on Cu, Ag and Au by binding adatoms. The search started from the stated form of the head, with acidic protons free to move, so another form may be lower. No barrier to forming the layer, or to its falling apart, was calculated. The energies leave out the entropy that a gas loses on binding, and any solvent, so they don't by themselves say which density forms. ", "face": {"name": "bare RuO₂(110)", "made": "The slab was cut from the bulk crystal, with 3 trilayers. The lowest is held at the bulk's places. It keeps the lattice constants of r²SCAN+rVV10, and was relaxed again in each layer's own cell.", "caveat": "This slab's lowest state is magnetic in r²SCAN+rVV10, and more weakly so in RPBE, which wasn't checked against a measurement. The values here are with no spin."}, "molecule": {"formula": "C₁₀H₅F₁₇S", "smiles": "SCCC(F)(F)C(F)(F)C(F)(F)C(F)(F)C(F)(F)C(F)(F)C(F)(F)C(F)(F)F", "R": "1H,1H,2H,2H-perfluorodecyl"}, "equation": "R–SH → RS* + H*", "notation": "* marks what is on the face, and a negative energy is downhill from the clean face and the gas. The H* is on one of the face's anions. A tilt is from the face's normal, and the thickness runs from the clean face's highest atom to each molecule's highest, both other than H, and is averaged over the cell's molecules. The change of work function is that of the vacuum level over the face, against that under the slab.", "layers": [{"molecules_per_nm²": 3.4, "area_per_molecule_Å²": 29.4, "molecules_in_the_cell": 2, "k_points": "5×7", "energy_of_the_equation_per_molecule_eV": {"rev-vdW-DF2": -2.71, "r²SCAN+rVV10": -3.07, "optB88-vdW": -3.21, "BEEF-vdW": -2.4}, "energy_per_area_in_rev-vdW-DF2_eV_per_nm²": -9.2, "change_of_work_function_eV": {"rev-vdW-DF2": 0.32, "r²SCAN+rVV10": 0.43, "optB88-vdW": 0.35, "BEEF-vdW": 0.43}, "work_function_of_the_clean_slab_eV": {"rev-vdW-DF2": 5.67, "r²SCAN+rVV10": 5.61, "optB88-vdW": 5.75, "BEEF-vdW": 5.79}, "tilt_of_each_tail_degrees": [24, 33], "thickness_Å": 12.8, "gauche_bonds_within_the_cell's_tails": 0, "each_molecule's_bonds_to_the_face_Å": ["S–Ru 2.31", "S–Ru 2.33"], "packings_relaxed_with_the_potential": 463, "DFT's_other_packings_above_it_eV_per_molecule": [0.06, 0.1], "doubts": ["Some of these results are doubtful; see the notes after them."], "notes_on_the_results": {"doubts": ["A run with spin in rev-vdW-DF2, on the relaxations' k-points, kept 0.8 μB a cell, which the values leave out."]}}, {"molecules_per_nm²": 2.55, "area_per_molecule_Å²": 39.2, "molecules_in_the_cell": 1, "k_points": "7×7", "energy_of_the_equation_per_molecule_eV": {"rev-vdW-DF2": -2.92, "r²SCAN+rVV10": -3.3, "optB88-vdW": -3.45, "BEEF-vdW": -2.58}, "energy_per_area_in_rev-vdW-DF2_eV_per_nm²": -7.4, "change_of_work_function_eV": {"rev-vdW-DF2": 0.19, "r²SCAN+rVV10": 0.27, "optB88-vdW": 0.22, "BEEF-vdW": 0.28}, "work_function_of_the_clean_slab_eV": {"rev-vdW-DF2": 5.7, "r²SCAN+rVV10": 5.61, "optB88-vdW": 5.75, "BEEF-vdW": 5.78}, "tilt_of_each_tail_degrees": [51], "thickness_Å": 10.1, "gauche_bonds_within_the_cell's_tails": 0, "each_molecule's_bonds_to_the_face_Å": ["S–Ru 2.30"], "packings_relaxed_with_the_potential": 225, "DFT's_other_packings_above_it_eV_per_molecule": [0.0, 0.08, 0.08], "doubts": ["Some of these results are doubtful; see the notes after them."], "notes_on_the_results": {"doubts": ["A run with spin in rev-vdW-DF2, on the relaxations' k-points, kept 1.3 μB a cell, which the values leave out."]}}, {"molecules_per_nm²": 2.04, "area_per_molecule_Å²": 49.0, "molecules_in_the_cell": 2, "k_points": "3×7", "energy_of_the_equation_per_molecule_eV": {"rev-vdW-DF2": -2.95, "optB88-vdW": -3.44, "BEEF-vdW": -2.61}, "energy_per_area_in_rev-vdW-DF2_eV_per_nm²": -6.0, "change_of_work_function_eV": {"rev-vdW-DF2": -0.18, "optB88-vdW": -0.17, "BEEF-vdW": -0.1}, "work_function_of_the_clean_slab_eV": {"rev-vdW-DF2": 5.68, "r²SCAN+rVV10": 5.62, "optB88-vdW": 5.77, "BEEF-vdW": 5.79}, "tilt_of_each_tail_degrees": [59, 62], "thickness_Å": 8.8, "gauche_bonds_within_the_cell's_tails": 0, "each_molecule's_bonds_to_the_face_Å": ["S–Ru 2.33", "S–Ru 2.33"], "packings_relaxed_with_the_potential": 477, "DFT's_other_packings_above_it_eV_per_molecule": [0.06], "doubts": ["Some of these results are doubtful; see the notes after them."], "notes_on_the_results": {"doubts": ["r²SCAN+rVV10 gave no energy, since one of its runs didn't converge or stopped.", "A run with spin in rev-vdW-DF2, on the relaxations' k-points, kept 2.6 μB a cell, which the values leave out."]}}], "between_the_densities": {"molecules_per_nm²_with_the_lowest_energy_per_molecule": {"rev-vdW-DF2": 2.04, "optB88-vdW": 2.55, "BEEF-vdW": 2.04}, "one_density_is_within_0.05_eV_of_the_lowest_in_every_method": true, "energy_of_each_added_molecule_eV": {"from 2.04 to 2.55 per nm²": {"rev-vdW-DF2": -2.8, "optB88-vdW": -3.5, "BEEF-vdW": -2.5}, "from 2.55 to 3.40 per nm²": {"rev-vdW-DF2": -2.1, "optB88-vdW": -2.5, "BEEF-vdW": -1.9}}, "note": "An added molecule's energy is a small difference between two layers, which magnifies their errors several times."}, "structure_of_one_layer": {"molecules_per_nm²": 3.4, "cell_Å": [[7.709, -5.227, 0.0], [3.544, 5.227, 0.0], [0.0, 0.0, 42.0]], "atoms_Å": ["O 2.57 -1.74 1.00 held", "Ru 4.34 0.87 2.23 held", "Ru 3.85 -2.61 2.23 held", "O 6.32 1.02 2.23 held", "O 4.94 -1.02 2.23 held", "O 2.57 -1.74 3.46 held", "O 4.33 0.87 4.14", "Ru 2.56 -1.75 5.41", "Ru 5.60 0.01 5.36", "O 4.53 -1.61 5.40", "O 6.70 1.60 5.38", "O 4.33 0.88 6.63", "O 2.54 -1.76 7.35", "Ru 4.33 0.84 8.65", "Ru 3.86 -2.66 8.59", "O 6.31 0.97 8.54", "O 4.94 -1.05 8.55", "O 2.59 -1.76 9.91", "O 5.14 -3.48 1.00 held", "Ru 6.91 -0.87 2.23 held", "Ru 6.42 -4.36 2.23 held", "O 8.89 -0.73 2.23 held", "O 7.51 -2.76 2.23 held", "O 5.14 -3.48 3.46 held", "O 6.90 -0.88 4.14", "Ru 5.14 -3.49 5.40", "Ru 8.21 -1.76 5.36", "O 7.11 -3.35 5.40", "O 9.28 -0.15 5.38", "O 6.91 -0.87 6.56", "O 5.12 -3.53 7.35", "Ru 6.90 -0.90 8.43", "Ru 6.40 -4.38 8.59", "O 8.85 -0.76 8.59", "O 7.48 -2.78 8.50", "O 5.14 -3.50 9.72", "O 0.00 -0.00 1.00 held", "Ru 1.77 2.61 2.23 held", "Ru 1.28 -0.87 2.23 held", "O 3.75 2.76 2.23 held", "O 2.37 0.73 2.23 held", "O 0.00 -0.00 3.46 held", "O 9.48 -2.63 4.14", "Ru 7.71 -5.24 5.41", "Ru 3.06 1.74 5.38", "O 1.97 0.14 5.40", "O 4.14 3.33 5.38", "O 9.50 -2.62 6.63", "O 7.70 -5.27 7.34", "Ru 9.46 -2.64 8.63", "Ru 1.26 -0.91 8.59", "O 3.73 2.73 8.70", "O 2.36 0.68 8.61", "O 7.66 -5.26 9.92", "S 1.44 2.46 10.92", "C 0.05 3.58 11.29", "C -0.26 3.61 12.80", "C 0.69 4.52 13.55", "F 0.53 5.83 13.12", "F 2.01 4.20 13.31", "C 0.47 4.47 15.10", "F 0.61 3.16 15.48", "F -0.83 4.85 15.34", "C 1.43 5.35 15.97", "F 2.68 4.82 15.87", "F 1.44 6.62 15.46", "C 1.07 5.41 17.50", "F 0.94 4.13 17.95", "F -0.12 6.06 17.65", "C 2.14 6.15 18.37", "F 3.28 5.39 18.42", "F 2.44 7.35 17.79", "C 1.67 6.42 19.84", "F 0.80 7.48 19.82", "F 1.01 5.33 20.33", "C 2.84 6.77 20.83", "F 3.75 7.57 20.19", "F 3.45 5.61 21.20", "C 2.39 7.51 22.13", "F 1.34 6.88 22.69", "F 3.42 7.52 23.00", "F 2.04 8.79 21.86", "H -0.86 3.19 10.78", "H 0.29 4.59 10.93", "H -0.22 2.60 13.23", "H -1.28 4.00 12.95", "S 4.59 0.48 10.94", "C 4.39 1.98 11.96", "C 5.66 2.22 12.79", "C 5.49 3.45 13.65", "F 4.32 3.37 14.37", "F 5.43 4.60 12.87", "C 6.63 3.65 14.69", "F 7.83 3.63 14.04", "F 6.58 2.58 15.54", "C 6.55 4.99 15.54", "F 7.37 5.91 14.94", "F 5.28 5.48 15.53", "C 7.01 4.81 17.02", "F 8.20 4.14 17.02", "F 6.07 4.07 17.68", "C 7.20 6.16 17.81", "F 8.33 6.77 17.36", "F 6.13 6.97 17.56", "C 7.32 5.95 19.36", "F 6.08 5.69 19.87", "F 8.13 4.88 19.60", "C 7.92 7.19 20.11", "F 7.37 8.33 19.60", "F 9.27 7.21 19.90", "C 7.68 7.20 21.65", "F 8.02 6.01 22.20", "F 8.45 8.17 22.20", "F 6.39 7.46 21.94", "H 3.53 1.80 12.63", "H 4.17 2.83 11.31", "H 6.54 2.35 12.14", "H 5.85 1.37 13.46", "H 3.02 -1.09 10.51", "H 8.10 -4.61 10.55"]}, "run_times": ["rev-vdW-DF2 relaxation of a molecule in VASP, with the learned potential PET-MAD-S choosing the steps, 2 runs (33 atoms): 560 to 885 s each on 32 vCPUs (AMD EPYC).", "single points of a molecule in VASP, in rev-vdW-DF2, optB88-vdW, BEEF-vdW (33 atoms): 979 s on 32 vCPUs (AMD EPYC).", "single points of a molecule in VASP, in r²SCAN+rVV10 (33 atoms): 434 s on 32 vCPUs (AMD EPYC).", "search over packings with the learned potential PET-MAD-S and D3, 12 runs (72 to 156 atoms): 485 to 1,439 s each on 32 vCPUs (AMD EPYC, Intel Xeon).", "rev-vdW-DF2 relaxation in VASP, with the learned potential PET-MAD-S choosing the steps, 17 runs (54 to 156 atoms): 1,926 to 18,831 s each on 32 vCPUs (AMD EPYC, Intel Xeon).", "single points in VASP, in rev-vdW-DF2, optB88-vdW, BEEF-vdW, 10 runs (54 to 156 atoms): 3,986 to 23,197 s each on 32 vCPUs (AMD EPYC, Intel Xeon).", "single points in VASP, in r²SCAN+rVV10, 5 runs (36 to 120 atoms): 4,129 to 18,682 s each on 32 vCPUs (AMD EPYC, Intel Xeon).", "single points in VASP, in rev-vdW-DF2, with spin, 3 runs (69 to 156 atoms): 1,303 to 8,031 s each on 32 vCPUs (AMD EPYC, Intel Xeon).", "search over packings with the learned potential PET-MAD-S and D3, 6 runs (45 to 69 atoms): 127 to 589 s each on 16 vCPUs (AMD EPYC, Intel Xeon).", "rev-vdW-DF2 relaxation in VASP, with the learned potential PET-MAD-S choosing the steps, 3 runs (36 atoms): 1,876 to 2,635 s each on 16 vCPUs (AMD EPYC).", "single points in VASP, in rev-vdW-DF2, optB88-vdW, BEEF-vdW, 2 runs (36 atoms): 4,511 to 7,640 s each on 16 vCPUs (AMD EPYC).", "single points in VASP, with no result as it ran out of memory: 8,288 s on 32 vCPUs (AMD EPYC).", "single points in VASP, with no result as it ran out of memory: 3,913 s on 60 vCPUs (Intel Xeon)."]}